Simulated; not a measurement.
{"subject": "Diffusion of Re along the Σ9 (221)[1-10] symmetric tilt boundary of Ir (fcc)", "series": ["Solutes and the host's own atoms diffusing along the Σ9 (221)[1-10] symmetric tilt boundary of Ir (fcc), in which the moving element changes", "Diffusion of Re along grain boundaries of Ir (fcc), in which the boundary changes", "Diffusion of Re along the Σ9 (221)[1-10] symmetric tilt boundary of metals, in which the host changes"], "method": "Plane-wave PAW r²SCAN, at a cutoff of 570 eV, with no spin–orbit coupling, zero-point energy, tunnelling or entropy. The periodic cell has 152 sites and one defect, 9.8 Å from its images. Its size is fixed, as are the atoms at its second boundary, 12.5 Å away. The perfect crystal's cell has 108 sites, and meshes that are about as dense. A learned potential proposed the defect's forms and the hops between them, some of several atoms at once, within about 4.5 Å of the boundary. An optimiser of ours then relaxed on r²SCAN's forces the forms that might be lowest, and the forms and saddles of the lowest routes, aiming at 0.03 eV/Å, on 4 k-points and with a Gaussian smearing of 0.25 eV. Those runs had no spin. It passed by those of the host's hops that the potential, corrected by the case's DFT results, put about 0.3 eV or more under their route's top. Hops in which atoms pass from site to site in a ring round the cell were left out. Each relaxed hop was traced from end to end, in steps that move no atom by more than about 1 Å, so a short one may have no points but its ends and its top. No frequencies were calculated. Each energy is a single point on 28 k-points, with a search for lower electronic states, extrapolated from a smearing of 0.15 eV. There the program solves a few k-points and interpolates to the rest, and the search's trials take a coarser mesh. The other methods are such single points on r²SCAN's deciding structures, on 28 k-points, scaled to their own volume of Ir: PBEsol (330 eV, lengths × 0.9959) and RPBE (330 eV, lengths × 1.011). Lengths, charges and moments are r²SCAN's. A route is a chain of hops that carries Re on without end, at least partly along the named direction, and its migration barrier is its highest point over that defect's lowest form. A guest and its vacancy or extra atom travel together, within about half the cell's width, so routes on which they part are left out. Each activation energy counts from the lowest state in its own cell, so where the boundary binds the mover it can have a higher one than the crystal and still carry more. An activation energy adds the cost of forming that defect from the lowest state of Re in the same cell, with the host's atoms taken from or given to the perfect crystal.", "known_errors": "In random cases without a gap, a second search, twice as hard and on another potential, changed the easiest direction's value by 0.03 eV on average (2% of the mean value), and by over 0.1 eV in 4 of 32, and the other direction's by 0.02 eV on average (1% of the mean value), and by over 0.1 eV in 3 of 32. In tests, mostly of metals' grain boundaries, a new search in a cell of about twice the area changed the easiest direction's value by 0.15 eV on average (8% of the mean value), and by over 0.1 eV in 7 of 12, and the other direction's by 0.13 eV on average (6% of the mean value), and by over 0.1 eV in 3 of 11. One ordered boundary or interface at 0 K isn't a real one, which is more disordered and has many routes.", "lab_check": "This sort missed its lab check, of activation energies in metals. Differences between guests in one metal were off by 0.41 eV, or 148% of their measured size. Differences between metals' self-diffusion were off by 0.50 eV, or 54% of their measured size. Most guests' measurements are of the triple product, which includes segregation, and were compared with the route's top over the guest in the perfect crystal. The median of three of our higher-energy boundaries stood for a polycrystal. Each was taken in its easiest direction, though a real polycrystal needs the harder ones too.", "clean_boundary": {"method": "r²SCAN", "crystal": "fcc", "sigma": 9, "disorientation_deg": 38.94, "energy_J_m2": 1.286, "excess_volume_A": 0.3, "work_of_separation_J_m2": 4.45, "roomiest_hole_radius_A": 2.12, "roomiest_hole_radius_in_the_bulk_A": 1.92, "repeat_in_coincidence_cells": 1, "found_by": "A search of 1,811 trials on interatomic potentials, ranked by the learned PET-MAD, varied the grains' slide, the boundary's number of atoms and its repeat, at the crystal's composition. r²SCAN relaxed the lowest candidates, and this is the lowest of those that ended soundly, or the simplest that ties with it."}, "doubts": ["Some of these results are doubtful; see the notes after them."], "in_the_perfect_crystal": [{"defect": "Re on a site", "searched": {"PET-MAD": {"starts": 5, "forms": 1}, "r²SCAN": {"forms": 1}}, "forms": [{"form": "A", "Re": {"neighbours_A": {"Ir": [2.7, 2.7, 2.7, 2.7, 2.7, 2.7, 2.7, 2.7, 2.7, 2.7, 2.7, 2.7]}, "next_atom_beyond_those_A": 3.85, "Voronoi_volume_A3": 13.9, "from_the_nearest_Ir_site_A": 0.0, "Bader_charge_e": 0.84}, "over_the_lowest_form_eV": {"r²SCAN": 0.0}}], "lowest_form_over_the_lowest_state_of_Re_here_eV": {"r²SCAN": 0.0, "PBEsol": 0.0, "RPBE": 0.0}}, {"defect": "Re in place of Ir, with one Ir vacancy", "searched": {"PET-MAD": {"starts": 20, "forms": 6, "paths": 12}, "r²SCAN": {"forms": 4, "paths": 1}}, "forms": [{"form": "A", "Re": {"neighbours_A": {"Ir": [2.68, 2.68, 2.68, 2.68, 2.7, 2.7, 2.71, 2.71, 2.71, 2.71, 2.71, 2.74]}, "next_atom_beyond_those_A": 3.83, "Voronoi_volume_A3": 14.0, "from_the_nearest_Ir_site_A": 0.03, "Bader_charge_e": 0.85}, "emptiest_Ir_site_before_it_was_emptied": {"neighbours_A": {"Ir": [2.72, 2.72, 2.72, 2.72, 2.72, 2.72, 2.72, 2.72, 2.72, 2.72, 2.72, 2.72]}, "next_atom_beyond_those_A": 3.84, "Voronoi_volume_A3": 14.2}, "nearest_atom_to_that_site_now_A": 2.68, "Re_to_that_A": 5.4, "over_the_lowest_form_eV": {"r²SCAN": 0.0}}, {"form": "B", "Re": {"neighbours_A": {"Ir": [2.69, 2.69, 2.7, 2.7, 2.7, 2.7, 2.7, 2.7, 2.7, 2.7, 2.7, 2.7]}, "next_atom_beyond_those_A": 3.84, "Voronoi_volume_A3": 13.9, "from_the_nearest_Ir_site_A": 0.0, "Bader_charge_e": 0.84}, "emptiest_Ir_site_before_it_was_emptied": {"neighbours_A": {"Ir": [2.72, 2.72, 2.72, 2.72, 2.72, 2.72, 2.72, 2.72, 2.72, 2.72, 2.72, 2.72]}, "next_atom_beyond_those_A": 3.84, "Voronoi_volume_A3": 14.2}, "nearest_atom_to_that_site_now_A": 2.67, "Re_to_that_A": 7.19, "over_the_lowest_form_eV": {"r²SCAN": 0.03}}, {"form": "C", "Re": {"neighbours_A": {"Ir": [2.68, 2.68, 2.68, 2.68, 2.7, 2.7, 2.7, 2.7, 2.72, 2.72, 2.72, 2.72]}, "next_atom_beyond_those_A": 3.84, "Voronoi_volume_A3": 13.9, "from_the_nearest_Ir_site_A": 0.03, "Bader_charge_e": 0.83}, "emptiest_Ir_site_before_it_was_emptied": {"neighbours_A": {"Ir": [2.72, 2.72, 2.72, 2.72, 2.72, 2.72, 2.72, 2.72, 2.72, 2.72, 2.72, 2.72]}, "next_atom_beyond_those_A": 3.84, "Voronoi_volume_A3": 14.2}, "nearest_atom_to_that_site_now_A": 2.68, "Re_to_that_A": 3.81, "over_the_lowest_form_eV": {"r²SCAN": 0.09}}, {"form": "D", "Re": {"neighbours_A": {"Ir": [2.66, 2.66, 2.66, 2.66, 2.68, 2.69, 2.69, 2.71, 2.71, 2.71, 2.72]}, "next_atom_beyond_those_A": 3.8, "Voronoi_volume_A3": 14.7, "from_the_nearest_Ir_site_A": 0.02, "Bader_charge_e": 0.84}, "emptiest_Ir_site_before_it_was_emptied": {"neighbours_A": {"Ir": [2.72, 2.72, 2.72, 2.72, 2.72, 2.72, 2.72, 2.72, 2.72, 2.72, 2.72, 2.72]}, "next_atom_beyond_those_A": 3.84, "Voronoi_volume_A3": 14.2}, "nearest_atom_to_that_site_now_A": 2.66, "Re_to_that_A": 2.7, "over_the_lowest_form_eV": {"r²SCAN": 0.2}}], "lowest_form_over_the_lowest_state_of_Re_here_eV": {"r²SCAN": 1.61, "PBEsol": 1.86, "RPBE": 1.53}, "main_hops": [{"hop": 1, "between_forms": ["D", "D"], "atoms_that_move_A": [["Re", 2.68]], "Re_at_the_top": {"neighbours_A": {"Ir": [2.46, 2.46, 2.46, 2.46, 2.92, 2.92, 2.94, 2.94]}, "next_atom_beyond_those_A": 3.59, "Voronoi_volume_A3": 17.6, "Bader_charge_e": 0.88, "moment_muB": 1.01}, "top_over_its_two_ends_eV": {"r²SCAN": [3.18, 3.18]}, "top_over_the_lowest_form_eV": {"r²SCAN": 3.38}}], "lowest_route_in_any_direction": {"hops_in_a_repeat": 4, "repeat_A": 2.72, "highest_hop": 1, "migration_barrier_eV": {"r²SCAN": 3.38, "PBEsol": 3.6, "RPBE": 3.25}}}, {"defect": "Re as an interstitial, or on a site beside an interstitial Ir atom", "not_calculated": "The learned potential put this defect's forms, and any routes that it found, over 1 eV above another's."}], "at_the_boundary": [{"defect": "Re on a site", "searched": {"PET-MAD": {"starts": 23, "forms": 7}, "r²SCAN": {"forms": 1}}, "forms": [{"form": "A", "Re": {"height_A": 3.63, "neighbours_A": {"Ir": [2.63, 2.68, 2.69, 2.7, 2.7, 2.7, 2.7, 2.71, 2.71, 2.73, 2.73, 2.74]}, "next_atom_beyond_those_A": 3.8, "Voronoi_volume_A3": 13.9, "from_the_nearest_Ir_site_A": 0.05, "Bader_charge_e": 0.87}, "over_the_lowest_form_eV": {"r²SCAN": 0.0}}], "lowest_form_over_the_lowest_state_of_Re_here_eV": {"r²SCAN": 0.0, "PBEsol": 0.0, "RPBE": 0.0}}, {"defect": "Re in place of Ir, with one Ir vacancy", "searched": {"PET-MAD": {"starts": 176, "forms": 166, "paths": 273}, "r²SCAN": {"forms": 13, "paths": 6, "further_tops_looked_at": 3}}, "forms": [{"form": "A", "Re": {"height_A": 3.65, "neighbours_A": {"Ir": [2.63, 2.69, 2.69, 2.7, 2.71, 2.71, 2.72, 2.72, 2.72, 2.72, 2.74, 2.74]}, "next_atom_beyond_those_A": 3.8, "Voronoi_volume_A3": 14.0, "from_the_nearest_Ir_site_A": 0.03, "Bader_charge_e": 0.9}, "emptiest_Ir_site_before_it_was_emptied": {"height_A": 3.68, "neighbours_A": {"Ir": [2.68, 2.71, 2.71, 2.71, 2.71, 2.71, 2.72, 2.72, 2.72, 2.72, 2.76, 2.76]}, "next_atom_beyond_those_A": 3.82, "Voronoi_volume_A3": 14.2}, "nearest_atom_to_that_site_now_A": 2.62, "Re_to_that_A": 5.44, "over_the_lowest_form_eV": {"r²SCAN": 0.0}}, {"form": "B", "Re": {"height_A": 3.61, "neighbours_A": {"Ir": [2.62, 2.68, 2.68, 2.68, 2.68, 2.7, 2.71, 2.71, 2.72, 2.72, 2.75, 2.76]}, "next_atom_beyond_those_A": 3.8, "Voronoi_volume_A3": 13.9, "from_the_nearest_Ir_site_A": 0.07, "Bader_charge_e": 0.86}, "emptiest_Ir_site_before_it_was_emptied": {"height_A": 1.17, "neighbours_A": {"Ir": [2.56, 2.64, 2.64, 2.68, 2.68, 2.68, 2.72, 2.72, 2.76, 2.76]}, "next_atom_beyond_those_A": 3.37, "Voronoi_volume_A3": 15.4}, "nearest_atom_to_that_site_now_A": 2.49, "Re_to_that_A": 3.76, "over_the_lowest_form_eV": {"r²SCAN": 0.07}}, {"form": "C", "Re": {"height_A": 3.03, "neighbours_A": {"Ir": [2.63, 2.65, 2.66, 2.69, 2.69, 2.7, 2.71, 2.71, 2.72, 2.72, 2.72, 2.72]}, "next_atom_beyond_those_A": 3.78, "Voronoi_volume_A3": 13.8, "from_the_nearest_Ir_site_A": 0.03, "Bader_charge_e": 0.86}, "emptiest_Ir_site_before_it_was_emptied": {"height_A": 3.05, "neighbours_A": {"Ir": [2.65, 2.68, 2.68, 2.71, 2.72, 2.72, 2.72, 2.72, 2.72, 2.72, 2.72, 2.72]}, "next_atom_beyond_those_A": 3.8, "Voronoi_volume_A3": 14.0}, "nearest_atom_to_that_site_now_A": 2.55, "Re_to_that_A": 5.44, "over_the_lowest_form_eV": {"r²SCAN": 0.1}}, {"form": "D", "Re": {"height_A": 0.54, "neighbours_A": {"Ir": [2.54, 2.55, 2.55, 2.6, 2.6, 2.66, 2.67, 2.75, 2.83]}, "next_atom_beyond_those_A": 3.68, "Voronoi_volume_A3": 15.9, "from_the_nearest_Ir_site_A": 0.12, "Bader_charge_e": 0.81}, "emptiest_Ir_site_before_it_was_emptied": {"height_A": 1.17, "neighbours_A": {"Ir": [2.56, 2.64, 2.64, 2.68, 2.68, 2.68, 2.72, 2.72, 2.76, 2.76]}, "next_atom_beyond_those_A": 3.37, "Voronoi_volume_A3": 15.4}, "nearest_atom_to_that_site_now_A": 2.5, "Re_to_that_A": 2.54, "over_the_lowest_form_eV": {"r²SCAN": 0.58}}, {"form": "E", "Re": {"height_A": 1.03, "neighbours_A": {"Ir": [2.54, 2.58, 2.62, 2.67, 2.67, 2.75, 2.79, 2.81, 2.88, 3.0]}, "next_atom_beyond_those_A": 3.71, "Voronoi_volume_A3": 16.3, "from_the_nearest_Ir_site_A": 0.2, "Bader_charge_e": 0.8}, "emptiest_Ir_site_before_it_was_emptied": {"height_A": 0.55, "neighbours_A": {"Ir": [2.56, 2.64, 2.64, 2.65, 2.68, 2.68, 2.7, 2.7, 2.72, 2.72]}, "next_atom_beyond_those_A": 3.73, "Voronoi_volume_A3": 14.9}, "nearest_atom_to_that_site_now_A": 1.72, "Re_to_that_A": 2.49, "host_atoms_well_off_their_sites": 1, "over_the_lowest_form_eV": {"r²SCAN": 1.27}}], "lowest_form_over_the_lowest_state_of_Re_here_eV": {"r²SCAN": 1.33, "PBEsol": 1.64, "RPBE": 1.29}, "main_hops": [{"hop": 1, "between_forms": ["one that isn't listed", "D"], "atoms_that_move_A": [["Ir", 2.35], ["Ir", 1.05]], "Ir_at_the_top": {"height_A": 0.36, "neighbours_A": {"Ir": [2.45, 2.51, 2.61, 2.66, 2.67], "Re": [2.53]}, "next_atom_beyond_those_A": 3.05, "Voronoi_volume_A3": 17.1, "Bader_charge_e": -0.09}, "top_over_the_lowest_form_eV": {"r²SCAN": 2.07}}, {"hop": 2, "between_forms": ["E", "D"], "atoms_that_move_A": [["Re", 2.38], ["Ir", 0.99]], "Re_at_the_top": {"height_A": 0.26, "neighbours_A": {"Ir": [2.42, 2.49, 2.57, 2.61, 2.62, 2.68]}, "next_atom_beyond_those_A": 2.96, "Voronoi_volume_A3": 16.8, "Bader_charge_e": 0.82}, "top_over_its_two_ends_eV": {"r²SCAN": [0.88, 1.57]}, "top_over_the_lowest_form_eV": {"r²SCAN": 2.15}}], "lowest_route_along_[1-10]": {"hops_in_a_repeat": 22, "repeat_A": {"[1-10]": 2.72, "[11-4]": 8.16}, "highest_hop": 2, "migration_barrier_eV": {"r²SCAN": 2.15, "PBEsol": 2.0, "RPBE": 1.95}}, "lowest_route_along_[11-4]": {"hops_in_a_repeat": 22, "repeat_A": {"[1-10]": 2.72, "[11-4]": 8.16}, "highest_hop": 2, "migration_barrier_eV": {"r²SCAN": 2.15, "PBEsol": 2.0, "RPBE": 1.95}}}, {"defect": "Re as an interstitial, or on a site beside an interstitial Ir atom", "searched": {"PET-MAD": {"starts": 147, "forms": 38, "paths": 941}, "r²SCAN": {"forms": 12, "paths": 7, "further_tops_looked_at": 11}}, "forms": [{"form": "A", "Re": {"height_A": 3.74, "neighbours_A": {"Ir": [2.53, 2.66, 2.66, 2.68, 2.69, 2.69, 2.7, 2.71, 2.71, 2.73, 2.77, 2.78]}, "next_atom_beyond_those_A": 3.82, "Voronoi_volume_A3": 13.7, "from_the_nearest_Ir_site_A": 0.08, "Bader_charge_e": 0.86}, "Ir_atom_farthest_off_a_site": {"height_A": 0.36, "neighbours_A": {"Ir": [2.38, 2.4, 2.41, 2.48, 2.55, 2.57, 2.59, 2.61]}, "next_atom_beyond_those_A": 3.41, "Voronoi_volume_A3": 13.4, "from_the_nearest_Ir_site_A": 2.04}, "Re_to_that_A": 4.51, "host_atoms_well_off_their_sites": 1, "over_the_lowest_form_eV": {"r²SCAN": 0.0}}, {"form": "B", "Re": {"height_A": 3.71, "neighbours_A": {"Ir": [2.64, 2.66, 2.68, 2.68, 2.68, 2.69, 2.7, 2.7, 2.71, 2.72, 2.72, 2.74]}, "next_atom_beyond_those_A": 3.82, "Voronoi_volume_A3": 13.8, "from_the_nearest_Ir_site_A": 0.04, "Bader_charge_e": 0.85}, "Ir_atom_farthest_off_a_site": {"height_A": 0.36, "neighbours_A": {"Ir": [2.38, 2.38, 2.41, 2.48, 2.56, 2.58, 2.59, 2.6]}, "next_atom_beyond_those_A": 3.38, "Voronoi_volume_A3": 13.4, "from_the_nearest_Ir_site_A": 2.04}, "Re_to_that_A": 5.22, "host_atoms_well_off_their_sites": 1, "over_the_lowest_form_eV": {"r²SCAN": 0.07}}, {"form": "C", "Re": {"height_A": 1.36, "neighbours_A": {"Ir": [2.38, 2.54, 2.54, 2.54, 2.59, 2.64, 2.66, 2.67, 2.79, 3.12, 3.14]}, "next_atom_beyond_those_A": 3.58, "Voronoi_volume_A3": 14.1, "from_the_nearest_Ir_site_A": 0.28, "Bader_charge_e": 0.87}, "Ir_atom_farthest_off_a_site": {"height_A": 0.38, "neighbours_A": {"Re": [2.38], "Ir": [2.38, 2.41, 2.49, 2.56, 2.57, 2.58, 2.6]}, "next_atom_beyond_those_A": 3.39, "Voronoi_volume_A3": 13.3, "from_the_nearest_Ir_site_A": 2.04}, "Re_to_that_A": 2.38, "host_atoms_well_off_their_sites": 1, "over_the_lowest_form_eV": {"r²SCAN": 0.19}}, {"form": "D", "Re": {"height_A": 0.33, "neighbours_A": {"Ir": [2.36, 2.36, 2.4, 2.48, 2.56, 2.57, 2.58, 2.58]}, "next_atom_beyond_those_A": 3.35, "Voronoi_volume_A3": 13.1, "from_the_nearest_Ir_site_A": 2.03, "Bader_charge_e": 0.88}, "over_the_lowest_form_eV": {"r²SCAN": 0.27}}, {"form": "E", "Re": {"height_A": 0.55, "neighbours_A": {"Ir": [2.37, 2.48, 2.55, 2.55, 2.71, 2.71, 2.83, 2.85, 2.85]}, "next_atom_beyond_those_A": 3.18, "Voronoi_volume_A3": 14.9, "from_the_nearest_Ir_site_A": 0.35, "Bader_charge_e": 0.84}, "Ir_atom_farthest_off_a_site": {"height_A": 0.39, "neighbours_A": {"Ir": [2.39, 2.39, 2.4, 2.56, 2.57, 2.6, 2.6], "Re": [2.48]}, "next_atom_beyond_those_A": 3.39, "Voronoi_volume_A3": 13.3, "from_the_nearest_Ir_site_A": 2.07}, "Re_to_that_A": 2.48, "host_atoms_well_off_their_sites": 1, "over_the_lowest_form_eV": {"r²SCAN": 0.4}}], "lowest_form_over_the_lowest_state_of_Re_here_eV": {"r²SCAN": 2.81, "PBEsol": 2.96, "RPBE": 2.58}, "main_hops": [{"hop": 1, "between_forms": ["C", "C"], "atoms_that_move_A": [["Re", 2.34], ["Ir", 2.12], ["Ir", 2.12]], "Re_at_the_top": {"height_A": 1.41, "neighbours_A": {"Ir": [2.34, 2.56, 2.56, 2.56, 2.71, 2.71, 2.72, 2.72, 2.73, 2.74, 2.74]}, "next_atom_beyond_those_A": 3.69, "Voronoi_volume_A3": 13.5, "Bader_charge_e": 0.83}, "top_over_its_two_ends_eV": {"r²SCAN": [1.59, 1.59]}, "top_over_the_lowest_form_eV": {"r²SCAN": 1.78}}, {"hop": 2, "between_forms": ["C", "C"], "atoms_that_move_A": [["Ir", 2.81]], "Ir_at_the_top": {"height_A": 0.9, "neighbours_A": {"Re": [2.34], "Ir": [2.36, 2.44, 2.44, 2.53, 2.73, 2.74]}, "next_atom_beyond_those_A": 3.18, "Voronoi_volume_A3": 14.3, "Bader_charge_e": -0.05}, "top_over_its_two_ends_eV": {"r²SCAN": [1.59, 1.59]}, "top_over_the_lowest_form_eV": {"r²SCAN": 1.78}}, {"hop": 3, "between_forms": ["one that isn't listed", "one that isn't listed"], "atoms_that_move_A": [["Ir", 2.23], ["Ir", 2.07]], "Ir_at_the_top": {"height_A": 0.77, "neighbours_A": {"Ir": [2.34, 2.36, 2.39, 2.47, 2.55]}, "next_atom_beyond_those_A": 2.83, "Voronoi_volume_A3": 14.9, "Bader_charge_e": 0.05}, "top_over_the_lowest_form_eV": {"r²SCAN": 2.07}}, {"hop": 4, "between_forms": ["E", "D"], "atoms_that_move_A": [["Re", 2.25], ["Ir", 2.11]], "Re_at_the_top": {"height_A": 0.55, "neighbours_A": {"Ir": [2.29, 2.32, 2.35]}, "next_atom_beyond_those_A": 2.59, "Voronoi_volume_A3": 14.3, "Bader_charge_e": 0.86}, "top_over_its_two_ends_eV": {"r²SCAN": [1.69, 1.82]}, "top_over_the_lowest_form_eV": {"r²SCAN": 2.09}}], "lowest_route_along_[1-10]": {"hops_in_a_repeat": 2, "repeat_A": {"[1-10]": 2.72, "[11-4]": 0.0}, "highest_hop": 2, "migration_barrier_eV": {"r²SCAN": 1.78, "PBEsol": 1.81, "RPBE": 1.61}}, "lowest_route_along_[11-4]": {"hops_in_a_repeat": 10, "repeat_A": {"[1-10]": 2.72, "[11-4]": 8.16}, "highest_hop": 4, "migration_barrier_eV": {"r²SCAN": 2.09, "PBEsol": 2.17, "RPBE": 1.96}}}], "result": {"in the perfect crystal": {"carried_in_r²SCAN_by": "Re in place of Ir, with one Ir vacancy", "activation_energy_eV": {"r²SCAN": 4.99, "PBEsol": 5.46, "RPBE": 4.78}}, "along [1-10]": {"carried_in_r²SCAN_by": "Re in place of Ir, with one Ir vacancy", "activation_energy_eV": {"r²SCAN": 3.48, "PBEsol": 3.63, "RPBE": 3.24}}, "along [11-4]": {"carried_in_r²SCAN_by": "Re in place of Ir, with one Ir vacancy", "activation_energy_eV": {"r²SCAN": 3.48, "PBEsol": 3.63, "RPBE": 3.24}}, "segregation_energy_eV_negative_if_bound": {"r²SCAN": -0.14, "PBEsol": -0.14, "RPBE": -0.13}, "easiest_top_over_the_lowest_state_in_the_perfect_crystal_eV": {"r²SCAN": 3.35, "PBEsol": 3.5, "RPBE": 3.11}, "easiest_direction_less_the_perfect_crystal_eV": {"r²SCAN": -1.51, "PBEsol": -1.82, "RPBE": -1.54}, "agreement": "The methods agree on the sign. In r²SCAN, PBEsol and RPBE the activation energy is lower along the boundary. They span 0.31 eV, or 17% of the largest.", "with_the_segregation_energy_counted": {"about": "That difference plus the segregation energy is the change in the activation energy of the flux of Re, while it's dilute and in equilibrium with the perfect crystal. A strongly bound one soon fills its sites, and then gains less.", "easiest_direction_less_the_perfect_crystal_eV": {"r²SCAN": -1.64, "PBEsol": -1.96, "RPBE": -1.67}, "agreement": "The methods agree on the sign. In r²SCAN, PBEsol and RPBE that flux has a lower activation energy along the boundary. They span 0.32 eV, or 16% of the largest."}, "log10_rates": {"about": "The common logarithm of (kT/h) exp(−E/kT), per second, with that activation energy as E. The prefactor is assumed, and entropies and correlation are left out, so it may be off by a few powers of ten.", "at_100_C": {"easiest direction": {"r²SCAN": -34.1, "PBEsol": -36.1, "RPBE": -30.9, "spread": 5.2}, "perfect crystal": {"r²SCAN": -54.5, "PBEsol": -60.9, "RPBE": -51.7, "spread": 9.2}}, "at_400_C": {"easiest direction": {"r²SCAN": -12.9, "PBEsol": -14.0, "RPBE": -11.1, "spread": 2.9}, "perfect crystal": {"r²SCAN": -24.2, "PBEsol": -27.7, "RPBE": -22.6, "spread": 5.1}}}}, "structures": {"of": "Re in place of Ir, with one Ir vacancy, at the boundary, relaxed in r²SCAN", "cell_A": [[5.4376, 8.1564, 0.0], [-5.4376, 8.1564, 0.0], [0.0, 0.0, 24.9579]], "boundary_at_z_A": 12.48, "symbols": "Ir Ir Ir Ir Ir Ir Ir Ir Ir Ir Ir Ir Ir Ir Ir Ir Ir Ir Ir Ir Ir Ir Ir Ir Ir Ir Ir Ir Ir Ir Ir Ir Ir Ir Ir Ir Ir Ir Ir Ir Ir Ir Ir Ir Ir Ir Ir Ir Ir Ir Ir Ir Ir Ir Ir Ir Ir Ir Ir Ir Ir Ir Ir Ir Ir Ir Ir Ir Ir Ir Ir Ir Ir Ir Ir Ir Ir Ir Ir Ir Ir Ir Ir Ir Ir Ir Ir Ir Ir Ir Ir Ir Ir Ir Ir Ir Ir Ir Ir Ir Ir Ir Ir Ir Ir Ir Ir Ir Ir Ir Ir Ir Ir Ir Ir Ir Ir Ir Ir Ir Ir Ir Ir Ir Ir Ir Ir Ir Ir Ir Ir Ir Ir Ir Ir Ir Ir Ir Ir Ir Ir Ir Ir Ir Ir Ir Ir Ir Ir Ir Re", "lowest_form_A": [[-0.68, 14.33, 0.55], [-2.04, 8.36, 1.16], [-0.68, 10.69, 1.72], [-2.04, 14.77, 23.24], [-0.68, 12.43, 23.79], [-2.04, 10.25, 24.41], [2.04, 6.18, 0.55], [0.68, 0.2, 1.16], [2.04, 2.53, 1.72], [0.68, 6.61, 23.24], [2.04, 4.28, 23.79], [0.68, 2.1, 24.41], [2.04, 14.33, 0.55], [0.68, 8.36, 1.16], [2.04, 10.69, 1.72], [0.68, 14.77, 23.24], [2.04, 12.43, 23.79], [0.68, 10.25, 24.41], [4.76, 14.33, 0.55], [3.4, 8.36, 1.16], [4.76, 10.69, 1.72], [3.4, 14.77, 23.24], [4.76, 12.43, 23.79], [3.4, 10.25, 24.41], [-2.04, 12.91, 2.41], [-0.67, 15.17, 3.06], [-2.04, 9.29, 3.67], [-0.68, 11.55, 4.31], [-2.04, 13.81, 4.98], [-0.68, 16.1, 5.61], [-2.04, 10.2, 6.25], [-0.69, 12.42, 6.9], [-2.04, 14.73, 7.5], [-0.69, 8.85, 8.18], [-0.68, 13.35, 9.41], [-2.04, 15.65, 10.06], [-0.69, 9.69, 10.74], [-2.04, 12.02, 11.29], [-0.68, 14.21, 11.92], [-2.04, 10.14, 13.01], [-0.68, 16.12, 13.63], [-2.04, 13.79, 14.19], [-0.68, 11.56, 14.86], [-2.04, 9.29, 15.52], [-0.68, 15.18, 16.15], [-2.04, 12.92, 16.77], [-0.68, 10.65, 17.44], [-2.04, 8.36, 18.07], [-0.68, 14.28, 18.71], [-2.04, 12.03, 19.35], [-0.68, 9.74, 19.98], [-2.04, 15.63, 20.65], [-0.68, 13.38, 21.28], [-2.04, 11.1, 21.9], [-0.68, 8.84, 22.55], [0.68, 4.75, 2.39], [2.03, 7.01, 3.06], [0.68, 1.14, 3.68], [2.04, 3.39, 4.31], [0.67, 5.66, 4.96], [2.04, 7.94, 5.6], [0.66, 2.04, 6.25], [2.05, 4.26, 6.9], [0.69, 6.55, 7.5], [2.05, 0.69, 8.18], [0.66, 2.92, 8.81], [2.05, 5.19, 9.41], [0.67, 7.47, 10.07], [2.04, 1.53, 10.73], [0.66, 3.88, 11.29], [2.04, 6.05, 11.92], [0.67, 1.99, 13.01], [2.04, 7.96, 13.63], [0.68, 5.63, 14.19], [2.04, 3.4, 14.86], [0.68, 1.14, 15.52], [2.04, 7.02, 16.15], [0.68, 4.76, 16.77], [2.04, 2.5, 17.44], [0.68, 0.21, 18.07], [2.04, 6.12, 18.71], [0.68, 3.87, 19.35], [2.04, 1.59, 19.98], [0.68, 7.48, 20.65], [2.04, 5.22, 21.28], [0.68, 2.94, 21.9], [2.04, 0.68, 22.55], [0.68, 12.91, 2.39], [2.04, 15.18, 3.05], [0.68, 9.3, 3.68], [2.04, 11.56, 4.31], [0.68, 13.82, 4.96], [2.04, 16.1, 5.61], [0.7, 10.2, 6.25], [2.04, 12.44, 6.9], [0.67, 14.71, 7.5], [2.05, 8.85, 8.18], [0.7, 11.08, 8.81], [2.05, 13.33, 9.4], [0.69, 15.63, 10.07], [2.05, 9.69, 10.73], [0.7, 12.04, 11.29], [2.04, 14.21, 11.92], [0.69, 10.14, 13.01], [2.04, 16.12, 13.63], [0.68, 13.78, 14.19], [2.04, 11.56, 14.87], [0.68, 9.3, 15.52], [2.04, 15.18, 16.15], [0.68, 12.92, 16.77], [2.04, 10.65, 17.44], [0.68, 8.37, 18.07], [2.04, 14.28, 18.71], [0.68, 12.03, 19.35], [2.04, 9.75, 19.98], [0.68, 15.63, 20.65], [2.04, 13.38, 21.28], [0.68, 11.1, 21.9], [2.04, 8.84, 22.55], [3.4, 12.91, 2.4], [4.76, 15.18, 3.05], [3.4, 9.3, 3.69], [4.76, 11.56, 4.31], [3.4, 13.81, 4.98], [4.76, 16.1, 5.61], [3.4, 10.21, 6.28], [4.76, 12.44, 6.89], [3.4, 14.7, 7.51], [4.75, 8.85, 8.18], [4.75, 13.33, 9.4], [3.4, 15.62, 10.07], [4.75, 9.69, 10.73], [3.4, 12.03, 11.25], [4.75, 14.21, 11.92], [3.4, 10.14, 12.98], [4.76, 16.12, 13.63], [3.4, 13.79, 14.2], [4.76, 11.56, 14.87], [3.4, 9.3, 15.51], [4.76, 15.18, 16.15], [3.4, 12.92, 16.77], [4.76, 10.65, 17.44], [3.4, 8.37, 18.07], [4.76, 14.28, 18.71], [3.4, 12.03, 19.35], [4.76, 9.75, 19.98], [3.4, 15.63, 20.65], [4.76, 13.38, 21.28], [3.4, 11.1, 21.9], [4.76, 8.84, 22.55], [-2.04, 11.08, 8.83]], "top_of_the_easiest_route_A": [[-0.68, 14.33, 0.55], [-2.04, 8.36, 1.16], [-0.68, 10.69, 1.72], [-2.04, 14.77, 23.24], [-0.68, 12.43, 23.79], [-2.04, 10.25, 24.41], [2.04, 6.18, 0.55], [0.68, 0.2, 1.16], [2.04, 2.53, 1.72], [0.68, 6.61, 23.24], [2.04, 4.28, 23.79], [0.68, 2.1, 24.41], [2.04, 14.33, 0.55], [0.68, 8.36, 1.16], [2.04, 10.69, 1.72], [0.68, 14.77, 23.24], [2.04, 12.43, 23.79], [0.68, 10.25, 24.41], [4.76, 14.33, 0.55], [3.4, 8.36, 1.16], [4.76, 10.69, 1.72], [3.4, 14.77, 23.24], [4.76, 12.43, 23.79], [3.4, 10.25, 24.41], [-2.04, 12.9, 2.41], [-0.67, 15.16, 3.06], [-2.03, 9.28, 3.71], [-0.67, 11.53, 4.31], [-2.02, 13.79, 4.98], [-0.67, 16.07, 5.61], [-2.03, 10.15, 6.26], [-0.67, 12.4, 6.89], [-2.0, 14.67, 7.53], [-0.66, 8.79, 8.19], [-2.02, 11.06, 8.85], [-0.68, 13.29, 9.55], [-2.01, 15.55, 10.11], [-0.65, 9.66, 10.77], [-0.62, 15.74, 12.52], [-2.04, 10.26, 12.93], [-2.11, 13.9, 14.29], [-0.7, 11.66, 14.75], [-2.06, 9.35, 15.47], [-0.71, 15.24, 16.15], [-2.06, 12.96, 16.77], [-0.7, 10.69, 17.43], [-2.06, 8.41, 18.06], [-0.69, 14.3, 18.7], [-2.06, 12.05, 19.33], [-0.69, 9.77, 19.97], [-2.05, 15.65, 20.65], [-0.69, 13.39, 21.25], [-2.04, 11.12, 21.9], [-0.69, 8.85, 22.54], [0.68, 4.75, 2.41], [2.04, 7.01, 3.06], [0.69, 1.12, 3.68], [2.05, 3.37, 4.31], [0.69, 5.64, 4.98], [2.06, 7.91, 5.61], [0.7, 2.01, 6.25], [2.07, 4.26, 6.9], [0.71, 6.52, 7.52], [2.06, 0.64, 8.2], [0.72, 2.9, 8.82], [2.09, 5.16, 9.45], [0.69, 7.41, 10.11], [2.07, 1.54, 10.77], [0.7, 3.85, 11.31], [2.11, 5.95, 11.96], [0.64, 1.98, 13.02], [2.03, 7.98, 13.62], [0.64, 5.69, 14.21], [2.01, 3.44, 14.85], [0.66, 1.18, 15.52], [2.0, 7.1, 16.18], [0.65, 4.8, 16.76], [2.02, 2.53, 17.43], [0.66, 0.25, 18.07], [2.02, 6.15, 18.71], [0.66, 3.9, 19.35], [2.03, 1.62, 19.98], [0.67, 7.49, 20.65], [2.03, 5.24, 21.28], [0.68, 2.96, 21.9], [2.04, 0.69, 22.55], [0.68, 12.9, 2.41], [2.05, 15.16, 3.06], [0.69, 9.28, 3.68], [2.05, 11.53, 4.31], [0.69, 13.8, 4.97], [2.05, 16.07, 5.62], [0.7, 10.14, 6.24], [2.05, 12.41, 6.88], [0.7, 14.68, 7.52], [2.06, 8.77, 8.2], [0.68, 11.03, 8.76], [2.05, 13.34, 9.42], [0.71, 15.6, 10.11], [2.06, 9.58, 10.81], [0.82, 11.88, 11.17], [2.01, 14.14, 11.94], [0.68, 10.15, 13.02], [2.0, 16.16, 13.59], [0.61, 13.91, 14.18], [2.03, 11.58, 14.85], [0.65, 9.34, 15.52], [2.02, 15.24, 16.14], [0.66, 12.96, 16.73], [2.02, 10.68, 17.43], [0.65, 8.41, 18.09], [2.02, 14.31, 18.7], [0.67, 12.05, 19.32], [2.02, 9.77, 19.98], [0.67, 15.65, 20.65], [2.03, 13.39, 21.27], [0.67, 11.12, 21.89], [2.03, 8.85, 22.55], [3.4, 12.9, 2.41], [4.76, 15.16, 3.06], [3.41, 9.28, 3.68], [4.77, 11.53, 4.31], [3.41, 13.79, 4.98], [4.78, 16.07, 5.62], [3.41, 10.16, 6.25], [4.77, 12.41, 6.89], [3.42, 14.69, 7.51], [4.78, 8.79, 8.17], [3.42, 11.04, 8.81], [4.78, 13.32, 9.45], [3.41, 15.59, 10.08], [4.78, 9.64, 10.76], [3.45, 11.98, 11.32], [4.72, 14.17, 11.95], [3.49, 10.04, 13.03], [4.73, 16.16, 13.6], [3.35, 13.83, 14.21], [4.73, 11.57, 14.86], [3.38, 9.32, 15.53], [4.73, 15.22, 16.14], [3.38, 12.95, 16.76], [4.74, 10.68, 17.44], [3.38, 8.4, 18.08], [4.74, 14.3, 18.71], [3.38, 12.06, 19.35], [4.74, 9.77, 19.97], [3.38, 15.65, 20.64], [4.75, 13.39, 21.27], [3.39, 11.11, 21.9], [4.75, 8.84, 22.55], [-0.95, 13.17, 12.21]]}, "notes_on_the_results": {"doubts": ["For Re in place of Ir, with one Ir vacancy, in the perfect crystal: the final single point at its highest point in any direction is magnetic, which lowers it by 0.19 eV in r²SCAN and 0.07 eV in RPBE, and it wasn't relaxed in that state."]}, "run_times": ["search for forms and paths on the learned potential PET-MAD, 17 runs (107 to 153 atoms): 2 to 4,530 s each on 8 vCPUs (AMD EPYC, Intel Xeon).", "search for forms and paths on the learned potential PET-MAD, 2 runs (151 to 153 atoms): 1,792 to 4,543 s each on 16 vCPUs (AMD EPYC, Intel Xeon).", "r²SCAN relaxations of forms, paths and saddles in the DFT code, 45 runs (151 to 153 atoms): 251 to 7,985 s each on 16 vCPUs (AMD EPYC, AMD EPYC 9755, Intel Xeon, Intel Xeon 6975P-C).", "r²SCAN single point, with a search for lower electronic states, in the DFT code, 8 runs (151 to 152 atoms): 52 to 62 s each on one H100.", "PBEsol stresses of the perfect crystal, for its lattice, in the DFT code (1 atoms): 5 s on 16 vCPUs (AMD EPYC).", "PBEsol single point, with a search for lower electronic states, in the DFT code, 8 runs (151 to 153 atoms): 21 to 30 s each on one H100.", "RPBE stresses of the perfect crystal, for its lattice, in the DFT code (1 atoms): 5 s on 16 vCPUs (AMD EPYC).", "RPBE single point, with a search for lower electronic states, in the DFT code, 8 runs (151 to 153 atoms): 23 to 35 s each on one H100.", "r²SCAN single point, with a search for lower electronic states, in the DFT code, 9 runs (153 atoms): 1,609 to 4,217 s each on 16 vCPUs (AMD EPYC 9755, Intel Xeon, Intel Xeon 6975P-C, Intel Xeon Platinum 8488C).", "r²SCAN single point, with a search for lower electronic states, in the DFT code, 8 runs (107 to 152 atoms): 41 to 58 s each on one H200.", "PBEsol single point, with a search for lower electronic states, in the DFT code (152 atoms): 20 s on one H200.", "RPBE single point, with a search for lower electronic states, in the DFT code (152 atoms): 25 s on one H200.", "r²SCAN relaxations of forms, paths and saddles in the DFT code, 5 runs (107 to 108 atoms): 296 to 993 s each on 8 vCPUs (AMD EPYC).", "PBEsol single point, with a search for lower electronic states, in the DFT code, 5 runs (107 to 108 atoms): 193 to 573 s each on 8 vCPUs (AMD EPYC, Intel Xeon).", "RPBE single point, with a search for lower electronic states, in the DFT code, 5 runs (107 to 108 atoms): 237 to 641 s each on 8 vCPUs (AMD EPYC, Intel Xeon)."]}